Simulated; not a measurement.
{"property": "ideal compressive strength", "host": "AlAs", "host_structure": "zinc-blende", "load": "compression along [1 1 1]", "series": ["Ideal strengths of zinc-blende AlAs", "The ideal strength of zinc-blende crystals in compression along [1 1 1]"], "definition": "The crystal is shortened along [1 1 1], which is z, with its atoms and the other five stresses relaxed. The stress and strain along z count as positive in compression. The x axis is along [1 -1 0]. The ideal strength is the first peak of the true stress against the engineering strain, along a path that keeps the cell's periodicity and the symmetry that the load leaves. It is an upper bound for a crystal with no defects, and real ones usually fail far below it.", "method": "r²SCAN, PBEsol and RPBE each relaxed the crystal and followed its own path, in VASP 6.6.1 (a patched build), in a cell of 2 atoms with 5,832 k-points and Gaussian smearing of 0.1 eV. All values are from plane waves to 600 eV and the PAW datasets Al and As_d. Stresses were corrected for the basis's Pulay stress. An optimiser of ours relaxed whatever the load's symmetry leaves free, until what was left should change the stress by about 1% or 0.02 GPa, though a point, even the peak, can be some 6% high where the crystal is about to give way. The highest point was then nudged, within that symmetry, and relaxed again more tightly. A fall of under 2% or 0.03 GPa isn't counted as a peak. The peak is the highest calculated point, so its strain can be off by half a step, and its stress can be about 2% low. HSE06 is a single point at r²SCAN's peak, on 125 k-points. Its stress is the slope of its energy along that path, with r²SCAN's change to the finer mesh added, so it only estimates its own peak. The runs had no spin, and at the highest stress a start from parallel moments found no lower state. r²SCAN's path was tested near its highest stress, and further back if it was unstable there. The test took the phonons by finite displacements (Phonopy), at the 16 wavevectors of a supercell of 32 atoms with 108 k-points, and long waves in every direction from the elastic constants under that stress. It misses instabilities at other wavevectors, and any that has healed by that strain. Wavevectors are in the conventional cell's reciprocal vectors. Gaps are those on the k-mesh. There is no spin–orbit coupling, zero-point motion or temperature.", "known_errors": "Values of this sort haven't been checked against measurements. In a sample of cases, a finer k-mesh with less smearing moved most peaks by under 1%, but several metals' by up to 7%. Where a curve pauses, the mesh can also decide whether that pause counts as the first peak, and so change the value severalfold. Single points in a second code, our DFT code, on the same structures gave most peak stresses within 2%, and all over 1 GPa within 6%. Where PBEsol's peak was estimated in the same way as HSE06's, as a test, it missed that functional's own by 1% at the median, but by over 10% in a few cases.", "doubts": ["Some of these results are doubtful; see the notes after them."], "peak_stress_GPa": {"r2SCAN": 26.4, "PBEsol": 18.9, "RPBE": 20.7, "HSE06": 25.8}, "agreement": "The methods span 7.5 GPa, or 33% of their mean size.", "strain_at_the_peak_percent": {"r2SCAN": 24.0, "PBEsol": 21.1, "RPBE": 22.0}, "how_the_path_ends": {"r2SCAN, PBEsol and RPBE": "The stress passes through a smooth peak."}, "earlier_instability": "In r²SCAN no tested phonon or long wave is clearly unstable at a strain of 20.0%, where the stress is 96% of its highest.", "peak_stress_over_modulus_under_this_load_r2SCAN": 0.189, "unstrained_crystal": {"space_group": "F-43m (216)", "conventional_cell_to_which_the_indices_refer": {"r2SCAN": {"a_ang": 5.675}, "PBEsol": {"a_ang": 5.675}, "RPBE": {"a_ang": 5.769}}, "modulus_under_this_load_from_the_elastic_constants_r2SCAN_GPa": 140, "the_same_from_a_parabola_through_the_path's_first_three_points_r2SCAN_GPa": 139, "structure_r2SCAN": {"cell_ang": [[-2.006, -1.158, 3.277], [2.006, -1.158, 3.277], [0.0, 2.317, 3.277]], "atoms_ang": ["Al 0.000 0.000 0.000", "As 0.000 0.000 2.457"]}}, "path_r2SCAN": {"columns": ["strain_percent", "stress_GPa", "energy_meV_per_atom", "volume_change_percent", "strain_along_x_percent", "strain_along_y_percent", "the_Al–As_bond_that_stretches_most_ang", "gap_eV"], "rows": ["0.0 | 0.0 | 0.0 | 0.0 | 0.0 | 0.0 | 2.457 | 1.81", "0.8 | 1.12 | 0.6 | -0.5 | 0.2 | 0.2 | 2.456 | 1.74", "2.0 | 2.82 | 4.0 | -1.2 | 0.4 | 0.4 | 2.453 | 1.63", "4.0 | 5.66 | 16.2 | -2.4 | 0.8 | 0.8 | 2.45 | 1.42", "6.0 | 8.49 | 36.8 | -3.5 | 1.3 | 1.3 | 2.446 | 1.17", "8.0 | 11.3 | 65.9 | -4.6 | 1.8 | 1.8 | 2.444 | 0.9", "10.0 | 14.0 | 103.6 | -5.7 | 2.3 | 2.3 | 2.443 | 0.62", "12.0 | 16.7 | 149.7 | -6.9 | 2.9 | 2.9 | 2.443 | 0.34", "14.0 | 19.3 | 204.2 | -8.0 | 3.4 | 3.4 | 2.444 | 0.0", "16.0 | 21.6 | 266.8 | -9.1 | 4.0 | 4.0 | 2.447 | 0.0", "18.0 | 23.7 | 337.0 | -10.3 | 4.6 | 4.6 | 2.45 | 0.0", "20.0 | 25.4 | 413.8 | -11.4 | 5.2 | 5.2 | 2.456 | 0.0", "22.0 | 26.2 | 495.7 | -12.6 | 5.8 | 5.8 | 2.462 | 0.0", "23.1 | 26.4 | 543.7 | -13.3 | 6.2 | 6.2 | 2.468 | 0.0", "24.0 | 26.4 | 580.2 | -13.7 | 6.5 | 6.5 | 2.473 | 0.0", "25.0 | 26.0 | 622.6 | -14.2 | 7.0 | 7.0 | 2.48 | 0.0", "26.0 | 25.1 | 664.0 | -14.7 | 7.4 | 7.4 | 2.488 | 0.0"]}, "tests_of_stability_r2SCAN": {"columns": ["strain_percent", "lowest_phonon", "stiffness_of_the_softest_long_wave_GPa"], "rows": ["20.0 | 2.05 THz at q = (0.5, 0.5, 0) | 7.0"]}, "path_PBEsol_strain_percent_and_stress_GPa": "0.0 -0.01; 0.8 0.99; 2.0 2.5; 4.0 5.01; 6.0 7.48; 8.0 9.79; 10.0 12.1; 12.0 14.2; 14.0 16.1; 16.0 17.6; 18.0 18.7; 20.0 18.9; 21.1 18.9; 22.0 18.7; 23.0 18.5; 24.0 17.7", "path_RPBE_strain_percent_and_stress_GPa": "0.0 0.0; 0.8 0.97; 2.0 2.43; 4.0 4.89; 6.0 7.34; 8.0 9.76; 10.0 12.1; 12.0 14.3; 14.0 16.4; 16.0 18.2; 18.0 19.7; 20.0 20.5; 21.0 20.7; 21.5 20.7; 22.0 20.7; 22.5 20.4; 23.0 20.4; 23.5 20.2; 24.0 19.8", "at_the_highest_stress_r2SCAN": {"space_group": "R3m (160)", "stresses_xx_yy_zz_yz_xz_xy_GPa_tension_positive": [-0.04, -0.04, -26.4, 0.0, 0.0, 0.0], "bonds_in_the_cell_with_their_lengths_unstrained_and_here_ang": ["3 Al–As: 2.46 to 2.47", "1 Al–As: 2.46 to 2.35"], "structure": {"cell_ang": [[-2.138, -1.234, 2.49], [2.138, -1.234, 2.49], [0.0, 2.468, 2.49]], "atoms_ang": ["Al 0.000 0.000 -0.239", "As 0.000 0.000 2.107"]}}, "gaps_there_on_HSE06's_mesh_eV": {"HSE06": 0.0, "r2SCAN": 0.0}, "notes_on_the_results": {"doubts": ["HSE06's estimate is rough, since on its coarser k-mesh the same estimate of r²SCAN's own stress is 11% off."]}, "run_times": ["r²SCAN relaxation of the crystal, in VASP (2 atoms): 198 s on 16 vCPUs (AMD EPYC).", "r²SCAN relaxations along the path, in VASP, 2 runs (2 atoms): 444 to 1,335 s each on 16 vCPUs (AMD EPYC, Intel Xeon).", "r²SCAN single point at the peak, and a trial of moments, in VASP (2 atoms): 161 s on 16 vCPUs (AMD EPYC).", "HSE06 single point at the peak, in VASP (2 atoms): 72 s on 32 vCPUs (AMD EPYC).", "r²SCAN single point at the peak, in VASP (2 atoms): 14 s on 16 vCPUs (AMD EPYC).", "r²SCAN phonons and stiffness of the unstrained crystal, in VASP (32 atoms): 2,181 s on 32 vCPUs (AMD EPYC).", "r²SCAN phonons and stiffness of the strained crystal, in VASP (32 atoms): 3,653 s on 32 vCPUs (Intel Xeon).", "PBEsol relaxation of the crystal, in VASP (2 atoms): 16 s on 16 vCPUs (AMD EPYC).", "PBEsol relaxations along the path, in VASP (2 atoms): 516 s on 16 vCPUs (Intel Xeon).", "RPBE relaxation of the crystal, in VASP (2 atoms): 34 s on 16 vCPUs (AMD EPYC).", "RPBE relaxations along the path, in VASP (2 atoms): 745 s on 16 vCPUs (AMD EPYC)."]}